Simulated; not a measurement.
{"reaction": "Ta(CH3)3ClF + HF → Ta(CH3)3F2 + HCl", "what": "Protolysis in the gas: the F of HF takes the place of Cl on Ta, and that leaves with its H.", "about": "One reaction of two uncharged molecules in the gas. The first is a precursor for atomic layer or chemical vapour deposition, a fragment of one or the product of its earlier exchanges, and the other a co-reactant, etchant, by-product or radical that it may meet. Such reactions run where doses overlap, and are only analogues of those on a surface. The reaction was listed by rule, so the same pair may react faster in another way, and its molecules may never have been made. Each is taken as a monomer, though some, such as BH3 and many of Al's, dimerise. Formulas show which atoms are joined, and no multiple bonds.", "method": {"program": "PySCF 2.15.1, in Gaussian basis sets with density fitting. Elements beyond Kr have scalar-relativistic core potentials, and lighter ones no relativity.", "search": "The learned potential OrbMol-v2 searched each molecule's shapes, conformers and spins. It sought the path from random guesses with the bonds half made, and by drawing the free molecules together, and followed each saddle down on both sides. Isomers of one complex are taken to interconvert freely.", "structures": "The lowest few forms of each molecule and the lowest path's saddles were relaxed in ωB97X-D3(BJ), in def2-TZVP with def2-SVP on C and H. So were that path's intermediates, and the reactants' complex and the deepest one where the potential binds them by over 34 kJ/mol, in one whole spin. That functional also gave the harmonic vibrations (by finite differences), the dipoles, the Mayer bond orders and the Hirshfeld charges, whose free atoms are spherical, spin-restricted Hartree–Fock ones.", "energies": "Single points on those structures in def2-TZVPD, with no counterpoise correction. ωB97M-V is the main method, and each molecule has the spin that is lowest in it. Open shells are unrestricted, and so is a singlet saddle, pair's complex or molecule with a partly filled d shell, where ωB97X-D3(BJ) finds that lower. Those states were tested for stability only in that functional, from which the others start. The d⁰ molecules of Cr, Ru and Os were tested too, unless a doubt says otherwise, but are taken as open shells only where all four functionals prefer that by 8 kJ/mol or more, since exact exchange favours it. Other singlet molecules are restricted and untested. r²SCAN has no exact exchange, and usually puts barriers too low. Spin–orbit coupling is left out, but for the levels of free O, OH and halogen atoms, which are from separate first-order PBE0 runs in our DFT code.", "CCSD(T)": "On restricted Hartree–Fock orbitals with a frozen core, in def2-TZVPP, plus MP2's change on going to def2-QZVPP. It isn't extrapolated to a complete basis. Transition metals' outer s and p shells, and the d shells of Ga to Br and In to I, are correlated in these valence bases with no counterpoise correction, which overbinds their saddles and complexes (by up to 26 kJ/mol, or 39%, in a few tests in MP2).", "thermal_terms": "Ideal gases at 1 bar, of rigid rotors with unscaled harmonic vibrations, each in one conformer. The entropy of modes under about 100 cm⁻¹ is damped by Grimme's formula. All the methods share these terms.", "rates": "Transition-state theory from the free reactants over each saddle, with Eckart's tunnelling. That is in series with their meeting, as hard spheres 5 Å across, and with the products' parting, by detailed balance with such a meeting (or for a single product, with its falling apart at kT/h). They're forward rates, in the limit of high pressure, with any complex in a steady state. An error of 10 kJ/mol changes one eightfold at 300 °C. The shared entropies' error can be tenfold too, and isn't in the spread."}, "known_errors": ["Against measurements on small molecules, ωB97M-V missed three of our five marks. Its reaction enthalpies are off by 7 kJ/mol on average (8%) in 27 cases with no transition metal, which passed, and by 20 (24%) in 14 with one, which missed. Its 16 rates of abstraction are off threefold on average, which passed. Its 12 other rates are off twentyfold, and their changes between like cases by 106%, which missed. The worst are its only two of transition metals: Ti(NMe2)4 with NH3 is ten million times too slow, for no known reason, and Fe(CO)4 with H2, which changes spin, 20,000 times too fast. Its 20 activation energies are off by 7 kJ/mol (42%), which missed. In that order CCSD(T), which lacks that Ti case, is off by 6%, 16%, elevenfold, eightfold and 21%. Four more cases have no calculated rate. Nearly all the rates are of silanes and germanes, and none is of Mo, W, Ru, Rh or Ir, nor of an exchange between centres, a silylation, an addition to an oxo or a transfer of O.", "In 47 random cases with a rate, most of them small, a separate search from other random starts gave one over ten times higher in 1 (2%), by 300,000 times, and over ten times lower in 2.", "DFT refines only the potential's lowest saddle for a stage, unless that fails. "], "molecules": {"Ta(CH3)3ClF": {"spin": "singlet", "reacting_bonds": ["Ta–Cl 2.34 Å, order 1.12"], "charges_e": ["Ta +0.74"], "dipole_D": 0.55, "symmetry_number": 3}, "HF": {"spin": "singlet", "reacting_bonds": ["H–F 0.93 Å, order 0.97"], "dipole_D": 1.9, "symmetry_number": 1}, "Ta(CH3)3F2": {"spin": "singlet", "reacting_bonds": ["Ta–F 1.89 Å, order 1.03"], "charges_e": ["Ta +0.79"], "dipole_D": 0.01, "symmetry_number": 6}, "HCl": {"spin": "singlet", "reacting_bonds": ["H–Cl 1.28 Å, order 0.99"], "dipole_D": 1.26, "symmetry_number": 1}}, "reaction_enthalpy_at_298_K_kJ_mol": {"ωB97M-V": -36.6, "PW6B95-D3(BJ)": -32.3, "PBE0-D3(BJ)": -28.8, "r²SCAN-D4": -38.6, "CCSD(T)": -30.1, "range": "9.8 kJ/mol, 29% of their mean size", "signs": "agree"}, "of_which_zero_point_kJ_mol": -4.9, "reaction_entropy_at_298_K_J_mol_K": -2.8, "ωB97M-V_reaction_free_energy_at_1_bar_kJ_mol": {"100 °C": -35.6, "200 °C": -35.3, "300 °C": -34.9, "400 °C": -34.6}, "paths": [{"whole_spin": "singlet", "tries": 128, "path": "The lowest found. A lower one may exist.", "stages": [{"saddle_between": "the reactants' complex and the products' complex, by descents on the potential, whose saddle is like this one", "imaginary_mode_cm-1": "237i", "enthalpy_over_the_free_reactants_at_298_K_kJ_mol": {"ωB97M-V": 16.0, "PW6B95-D3(BJ)": 20.1, "PBE0-D3(BJ)": 16.9, "r²SCAN-D4": 3.8, "CCSD(T)": 23.1, "range": "19.3 kJ/mol, 121% of their mean size", "signs": "agree"}, "of_which_zero_point_kJ_mol": 1.8, "entropy_at_298_K_J_mol_K": -155.9, "parting": ["Ta–Cl 2.70 Å, order 0.51", "H–F 1.13 Å, order 0.47"], "forming": ["Ta–F 2.16 Å, order 0.48", "H–Cl 1.56 Å, order 0.49"], "charge_on_the_first_reactants_atoms_e": 0.01, "structure_Å": "Ta 0.00 0.00 0.00; C 1.97 0.77 0.35; H 2.12 1.69 -0.23; H 2.78 0.07 0.10; H 2.01 1.01 1.43; C -1.42 1.14 1.13; H -1.33 2.21 0.88; H -2.44 0.82 0.85; H -1.28 0.99 2.21; C -0.75 -1.78 -0.94; H -1.19 -1.59 -1.93; H 0.04 -2.54 -1.04; H -1.53 -2.17 -0.26; Cl 1.12 0.10 -2.46; F 0.24 -1.09 1.48; F -0.98 1.23 -1.47; H -0.19 0.91 -2.21"}]}], "rates": {"°C": [100, 200, 300, 400], "log10_rate_constant_cm3_per_molecule_and_s": {"ωB97M-V": [-16.7, -16.0, -15.5, -15.1], "PW6B95-D3(BJ)": [-17.3, -16.5, -15.9, -15.5], "PBE0-D3(BJ)": [-16.8, -16.1, -15.6, -15.2], "r²SCAN-D4": [-15.0, -14.7, -14.4, -14.2], "CCSD(T)": [-17.7, -16.8, -16.2, -15.7], "range": [2.7, 2.1, 1.8, 1.5]}, "ωB97M-V_log10_chance_per_collision": [-7.4, -6.8, -6.3, -6.0], "ωB97M-V_limited_at_300_°C_by": "a saddle", "ωB97M-V_tunnelling_factor_at_the_highest_saddle": [1.0, 1.0, 1.0, 1.0]}, "run_times": ["search over shapes, conformers and spins, with the learned potential OrbMol-v2, 4 runs (2 to 15 atoms): 10 to 40 s each on 4 vCPUs (AMD EPYC, Intel Xeon).", "ωB97X-D3(BJ) relaxations and vibrations, and single points in four functionals, in PySCF, 2 runs (15 atoms): 348 to 907 s each on 8 vCPUs (AMD EPYC).", "ωB97X-D3(BJ) relaxations and vibrations, and single points in four functionals, in PySCF, 2 runs (2 atoms): 8 to 10 s each on 4 vCPUs (AMD EPYC).", "search for a reaction's path, with the learned potential OrbMol-v2, 2 runs (17 atoms): 310 to 453 s each on 16 vCPUs (AMD EPYC, Intel Xeon).", "ωB97X-D3(BJ) saddle search and vibrations, and single points in four functionals, in PySCF (17 atoms): 1,108 s on 8 vCPUs (AMD EPYC).", "CCSD(T) in a triple-zeta basis, and MP2 in that and a quadruple-zeta one, in PySCF (17 atoms): 3,026 s on 32 vCPUs (AMD EPYC).", "CCSD(T) in a triple-zeta basis, and MP2 in that and a quadruple-zeta one, in PySCF, 2 runs (15 atoms): 2,579 to 3,317 s each on 16 vCPUs (AMD EPYC).", "CCSD(T) in a triple-zeta basis, and MP2 in that and a quadruple-zeta one, in PySCF, 2 runs (2 atoms): 4 s each on 4 vCPUs (AMD EPYC)."]}